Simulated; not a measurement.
{"formula": "Ca3PbPo4", "space_group": "Pmmm", "property": "band gap", "method": {"name": "HSE06, without phonons or spin–orbit coupling, but for the values that name the coupling", "program": "dft", "known_error": "In our tests on 56 compounds of Tl, Pb or Bi, HSE06 without spin–orbit coupling missed the measured gap by 0.5 eV on average, and was usually too wide."}, "notes": ["The change that spin–orbit coupling makes to the gap is from HSE06 made self-consistent with it.", "The gap with the coupling is the one to compare with measurement.", "In our tests on 16 gaps under 4 eV, HSE06 with the coupling was 0.2 eV narrower than measured on average, and it can be 1 eV narrower in an ionic crystal.", "Coordinates of k are in the reciprocal axes of the conventional cell.", "The remaining notes are on the crystal's structure and ground state.", "Nearly all the compounds of Po from which the hull is built are copies of like elements' compounds, so a missing competing phase is likelier than usual.", "The ground state's two gaps alone don't show whether spin–orbit coupling has inverted the bands."], "caution": "Some of these results are doubtful; see the notes after them.", "values": {"band_gap_eV": 1.68, "gap_type": "direct", "valence_top_at": "zone-boundary point k = (0.5, 0.5, 0)", "conduction_bottom_at": "zone-boundary point k = (0.5, 0.5, 0)", "least_direct_gap_eV": 1.68, "band_gap_with_spin_orbit_eV": 0.82, "gap_type_with_spin_orbit": "indirect", "least_direct_gap_with_spin_orbit_eV": 1.17}, "structure": {"cell": {"a": 4.622, "b": 6.535, "c": 9.269}, "sites": [["Ca", "1a", 0, 0, 0], ["Ca", "2t", 0.5, 0.5, 0.249], ["Pb", "1c", 0, 0, 0.5], ["Po", "1e", 0, 0.5, 0], ["Po", "1g", 0, 0.5, 0.5], ["Po", "2s", 0.5, 0, 0.2454]], "relaxed_in": "r²SCAN+rVV10", "starting_structure": "a guess, made by putting other elements into a structure that a learned potential had relaxed, and scaling its cell"}, "ground_state": {"method": "r²SCAN+rVV10", "program": "dft", "energy_above_hull_meV_per_atom": 14, "band_gap_eV": 1.53, "band_gap_with_spin_orbit_eV": 0.69, "magnetic_order": "none"}, "notes_on_the_results": {"notes": ["In so narrow a gap the coupling may have inverted the bands, which this calculation doesn't check."]}, "run_times": {"this_property": ["HSE06 single point with band energies, 2 runs (8 atoms): 26 s (32 k-points, bands at 5 k-points) and 28 s (54 k-points, bands at 9 k-points) on 16 vCPUs (Intel Xeon).", "HSE06+SOC single point (8 atoms, 54 k-points): 10 min on 16 vCPUs (Intel Xeon).", "HSE06+SOC single point with band energies (8 atoms, 54 k-points, bands at 1 k-point): 4.3 min on 32 vCPUs (AMD EPYC).", "Together these used 5.2 vCPU-hours."]}}